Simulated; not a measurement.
{"formula": "CsInP", "space_group": "C2/m", "property": "orbital make-up of the electronic states", "method": {"name": "r²SCAN+rVV10, with Löwdin's projections of the states", "program": "our DFT code", "known_error": "In our tests on 61 crystals, our DFT code and VASP agreed within 0.05 eV on a centre and 1 point on a share nine times in ten, but another choice of orbitals often changes a share by 10 to 60% of itself, and typically moves a centre by 0.1 eV, or by 0.3 for an early metal's d and 0.7 for a metal's p."}, "notes": ["Our DFT code projects the states on free atoms' orbitals, made orthogonal by Löwdin's method, and our own script averages over energy, so counts and shares are approximate.", "A shell's centre is the mean energy of the middle 80% of its filled states, over all its element's atoms, and its marks are the means around their 10% and 90% points. Its count includes its share of the bonds, so a formally empty shell has one too.", "Energies are from the valence-band top, and states are counted down to −17 eV. A shell may have gaps between its marks, so its centre is a mean and needn't be a level. Weight in a distant band can pull a mark far out, and the centre too.", "The shares of the highest filled and the lowest empty state are means over any states that are degenerate with them. Those within 0.3 eV can differ, since a flatter band nearby can outweigh that state.", "The empty d shell of Cs isn't projected on, so the other atoms' shares take in part of that weight.", "These states are calculated without spin–orbit coupling, which would split Cs 5p and In 5p."], "caution": "Some of these results are doubtful; see the notes after them.", "values": {"filled_shells": {"Cs 5p": {"electrons_per_atom": 5.9, "centre_eV": -9.77, "lower_mark_eV": -10.5, "upper_mark_eV": -9.1}, "In 5s": {"electrons_per_atom": 1.1, "centre_eV": -5.6, "lower_mark_eV": -10.4, "upper_mark_eV": -3.0}, "In 5p": {"electrons_per_atom": 1.9, "centre_eV": null, "lower_mark_eV": null, "upper_mark_eV": -1.1}, "P 3p": {"electrons_per_atom": 4.1, "centre_eV": -2.17, "lower_mark_eV": -5.3, "upper_mark_eV": -0.9}}, "shares_within_0.3_eV_of_the_valence_band_top_percent": {"P 3p": 64, "In 5p": 22, "In 5s": 6, "the rest": 8}, "shares_within_0.3_eV_of_the_conduction_band_bottom_percent": {"In 5p": 20, "In 5s": 15, "P 3p": 14, "the rest": 50}, "shares_of_the_highest_filled_state_percent": {"P 3p": 65, "In 5p": 15, "In 5s": 9, "the rest": 10}, "shares_of_the_lowest_empty_state_percent": {"In 5p": 25, "P 3p": 10, "In 5s": 10, "the rest": 55}}, "structure": {"cell": {"a": 11.31, "b": 4.27, "c": 8.246, "beta": 99.77}, "sites": [["Cs", "4i", 0.1177, 0, 0.3424], ["In", "4i", 0.377, 0, 0.0427], ["P", "4i", 0.1857, 0, 0.8029]], "relaxed_in": "r²SCAN+rVV10", "starting_structure": "a guess, made by putting other elements into another crystal's structure, and relaxing or resizing it with learned potentials"}, "ground_state": {"method": "r²SCAN+rVV10", "program": "our DFT code", "energy_above_hull_meV_per_atom": 0, "magnetic_order": "none"}, "notes_on_the_results": {"notes": ["Part of In 5p lies far down, among the s bands, which pull its lower mark down to −10.5 eV, and can pull its centre too, which comes out at −3.86 eV, so neither is given as a value.", "The highest energy at which Cs 5p holds most of the states is −8.69 eV, and the next band begins 2.60 eV above that.", "The rest of the states lies in shells that aren't named, such as most elements' outer s, or in no orbital, as between the atoms. At the conduction-band bottom it is so large that the named shells are a poor description. Most metals' empty p shells aren't projected on, so their neighbours' counts and shares take in part of that weight.", "The remaining notes are on the crystal's structure and ground state.", "At its size, the gap in r²SCAN+rVV10 is typically 20 to 40% too narrow, by our tests, and can be under half the real one."]}, "run_times": {"this_property": ["Our DFT code, r²SCAN+rVV10 single point with density of states (6 atoms, 256 k-points, 1,372-point k-mesh for the density of states): 41 s on 16 vCPUs (Intel Xeon)."]}}